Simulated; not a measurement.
{"formula": "YAlTiO5", "space_group": "Pbam", "property": "lattice thermal conductivity", "of": {"temperature_K": 300}, "method": {"name": "the phonons' Boltzmann equation with three-phonon, four-phonon and isotope scattering, and wave-like tunnelling between branches, on forces from r²SCAN", "program": "The DFT code, phono3py 4.13 and FourPhonon 1.3, with our own scripts for the force constants", "known_error": "In our test of r²SCAN near 300 K on 44 crystals that are bonded in three dimensions, it lay typically 13% above single crystals' measured values and 50% above polycrystals', and one in ten was off by a factor of 2."}, "notes": ["The crystal is taken as perfectly ordered, and any mixing of its elements on one kind of site, as in a solid solution, would usually lower the conductivity, and greatly if their masses differ widely.", "The conductivity is a mean over directions, for the perfect lattice as it is at 0 K, whether or not that survives to this temperature.", "The force constants were fitted to the forces in 46 randomly displaced supercells, with Born charges found by perturbation theory with r²SCAN.", "The strongest bonds set the cubic forces' share, which says little of a loosely held atom.", "The carriers' medians are weighted by the heat that each mode carries, and that of the free path needn't be the product of the other two. These medians follow whichever modes still carry the heat, so more scattering can raise them.", "Branches are counted from the lowest at each wavevector.", "The phonons' mesh has 175 wavevectors, and a listed mode's share of the heat is that of all its equivalent wavevectors together. The modes nearest Γ also stand for the longer waves that the mesh misses, so their shares, and those of the lowest frequencies, depend on the mesh.", "Tunnelling between branches is in the conductivity, and is left out of the shares of the heat and of the medians.", "An element's sites are numbered in the order in which the structure lists them.", "Wavevectors q are in the reciprocal axes of the conventional cell.", "The remaining notes are on the crystal's structure and ground state.", "In a wide-gap oxide of Ti, V, Nb, Ta, Mo or W, the gap in r²SCAN is typically 0 to 15% below the measured edge of absorption, by our tests."], "values": {"conductivity_W_per_m_K": 7.2, "conductivity_by_axis_W_per_m_K": {"a": 5.4, "b": 8.2, "c": 7.9}, "isotopically_pure_conductivity_W_per_m_K": 7.2, "conductivity_in_100_nm_grains_W_per_m_K": 5.0, "conductivity_by_axis_within_one_100_nm_grain_W_per_m_K": {"a": 3.9, "b": 5.7, "c": 5.5}, "frequency_below_which_heat_is_carried_in_100_nm_grains_cm-1": {"50%": 98, "90%": 370}, "percent_of_heat_by_the_lowest_three_branches_in_100_nm_grains": 56, "lattice_thermal_diffusivity_mm2_per_s": 2.6, "isochoric_heat_capacity_MJ_per_m3_K": 2.72, "heat_carriers": {"median_free_path_nm": 40, "median_speed_km_per_s": 4.1, "median_lifetime_ps": 8.4, "percent_of_heat_capacity_that_carries_half_the_heat": 0.61}, "frequency_below_which_heat_is_carried_cm-1": {"50%": 84, "90%": 292}, "percent_of_heat_by_frequency_cm-1": {"0 to 50": 18, "50 to 100": 47, "100 to 150": 12, "150 to 200": 6, "200 to 250": 4, "250 to 300": 3, "300 to 350": 2, "350 to 400": 1, "400 to 450": 2, "over 450": 4}, "percent_of_heat_by_branch": {"1": 23, "2": 23, "3": 22, "4": 4, "5": 1, "6": 1, "7 to 96": 25}, "modes_that_carry_the_most_heat": [{"branch": 3, "at": "q = (0, 1/5, 0)", "equivalent_wavevectors": 2, "frequency_cm-1": 70, "speed_km_per_s": 8.6, "lifetime_ps": 18, "percent_of_heat": 4.6}, {"branch": 3, "at": "q = (0, 0, 1/7)", "equivalent_wavevectors": 2, "frequency_cm-1": 72, "speed_km_per_s": 8.2, "lifetime_ps": 18, "percent_of_heat": 4.6}, {"branch": 3, "at": "q = (0, 1/5, 1/7)", "equivalent_wavevectors": 4, "frequency_cm-1": 96, "speed_km_per_s": 7.7, "lifetime_ps": 10, "percent_of_heat": 3.9}, {"branch": 2, "at": "q = (0, 1/5, 0)", "equivalent_wavevectors": 2, "frequency_cm-1": 36, "speed_km_per_s": 4.5, "lifetime_ps": 45, "percent_of_heat": 3.1}, {"branch": 3, "at": "q = (1/5, 1/5, 0)", "equivalent_wavevectors": 4, "frequency_cm-1": 95, "speed_km_per_s": 7.3, "lifetime_ps": 8.4, "percent_of_heat": 3.0}, {"branch": 1, "at": "q = (0, 0, 1/7)", "equivalent_wavevectors": 2, "frequency_cm-1": 38, "speed_km_per_s": 4.4, "lifetime_ps": 39, "percent_of_heat": 2.9}, {"branch": 1, "at": "q = (1/5, 0, 1/7)", "equivalent_wavevectors": 4, "frequency_cm-1": 49, "speed_km_per_s": 3.8, "lifetime_ps": 28, "percent_of_heat": 2.7}, {"branch": 2, "at": "q = (0, 1/5, 1/7)", "equivalent_wavevectors": 4, "frequency_cm-1": 57, "speed_km_per_s": 4.8, "lifetime_ps": 17, "percent_of_heat": 2.4}], "heat_capacity_weighted_anharmonic_linewidth_percent_of_frequency": 1.6, "cubic_forces_at_classical_thermal_displacements_percent_of_harmonic": 13, "four_phonon_percent_of_heat_carrying_phonons_scattering": 4, "tunnelling_percent_of_conductivity": 10}, "structure": {"cell": {"a": 7.351, "b": 8.407, "c": 5.659}, "sites": [["Y", "4g", 0.1411, 0.3296, 0], ["Al", "4e", 0, 0, 0.243], ["Ti", "4h", 0.1236, 0.6464, 0.5], ["O", "4f", 0, 0.5, 0.2775], ["O", "4g", 0.1599, 0.0583, 0], ["O", "4h", 0.1496, 0.0723, 0.5], ["O", "8i", 0.1084, 0.7945, 0.2511]], "relaxed_in": "r²SCAN", "starting_structure": "a guess, made by putting other elements into another crystal's structure, and relaxing or resizing it with learned potentials"}, "ground_state": {"method": "r²SCAN", "program": "dft", "energy_above_hull_meV_per_atom": 0, "magnetic_order": "none"}, "notes_on_the_results": {"notes": ["The conductivity would be 4% higher without four-phonon scattering, and unchanged in the relaxation-time approximation.", "Our own correction for the longest sound waves, which phono3py's mesh samples poorly, gives 17% of the conductivity.", "The grains' walls are taken to scatter every phonon. The conductivity in grains includes 0.72 W/(m K) of tunnelling, which was calculated again with the walls' scattering added to the modes' widths. The values by axis within one grain include tunnelling.", "Tunnelling isn't calculated again for the mean values without four-phonon scattering and with one isotope of each element, but is held at 0.71 W/(m K).", "By the fitted force constants, the lowest optical mode at Γ is 118 cm⁻¹, moving the atoms mostly along a, with 42% of its kinetic energy on Y, 39% on O (14% on O1 and 12% on O4) and 13% on Al; and the lowest mode of the waves that double the cell, at q = (0, 1/2, 0), is 79 cm⁻¹, moving the atoms mostly along a, with 45% of its kinetic energy on Y, 31% on O (10% on O4), 13% on Ti and 11% on Al. A mode can be low because its atoms are heavy, so these shares needn't show which atom is held most loosely.", "A separate calculation of its harmonic spectrum, by frozen waves, found no imaginary mode at its own wavevectors."]}, "run_times": {"this_property": ["Drawing of randomly displaced supercells: 3 s on 4 vCPUs (AMD EPYC).", "r²SCAN single point, 50 runs: from 9 s (96 atoms, 4 k-points) to 51 s (160 atoms, 6 k-points) on 16 vCPUs, summing to 19 min.", "r²SCAN DFPT permittivity and Born charges with their ground state (32 atoms, 24 k-points, further k-points of its own for the field's response): 21 s on 16 vCPUs (AMD EPYC).", "phono3py and FourPhonon, phonon Boltzmann transport with three-phonon scattering and randomly sampled four-phonon processes, after a fit of force constants to given forces (32 atoms, 175 three-phonon q-points): 6.5 min on 16 vCPUs (Intel Xeon).", "Together these used 6.9 vCPU-hours."]}}